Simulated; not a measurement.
{"formula": "CaFeIrC2", "space_group": "Cm", "property": "magnetic ground state among collinear orders", "method": {"name": "r²SCAN", "program": "dft", "known_error": "On metals of V to Ni other than oxides and halides in our tests, it told rightly whether a magnet has a net moment or is an antiferromagnet in 82 of 96, made strong magnets' net moments 14% too large on average, and gave moments to 13 of 22 that have no magnetic order. Its competing phases and elements may have used any of our builds. Put on one zero, their energies agreed within 0.13 meV per atom in nine of ten, but about one magnetic run in fifty ended in another state."}, "notes": ["The moments are spins alone, and a site's is that within a sphere whose radius is about 0.4 of its atom's shortest bond.", "The values with spin–orbit coupling rest on a further run, with no atom moved and the spins started along c. All the others leave it out.", "Plain r²SCAN's moments in the antiferromagnetic metals that we tested were about right where the measured ones are large, but 1 to 2 μB too high where those are about 2 μB or less. Plain r²SCAN also gives moments, small or large, to many metals that have no magnetic order."], "caution": "Some of these results are doubtful; see the notes after them.", "structure": {"cell": {"a": 10.788, "b": 3.521, "c": 3.713, "beta": 107.14}, "sites": [["Ca", "2a", 0, 0, 0], ["Fe", "2a", 0.2337, 0, 0.7317], ["Ir", "2a", 0.7583, 0, 0.2496], ["C", "2a", 0.3446, 0, 0.2301], ["C", "2a", 0.6631, 0, 0.6421]], "relaxed_in": "r²SCAN", "starting_structure": "a guess, made by putting other elements into a structure that a learned potential had relaxed, and scaling its cell"}, "values": {"magnetic_order": "antiferromagnetic", "kind_of_order_is_decided_in_this_method": true, "net_moment_μB_per_formula_unit": 0.0, "site_moments_μB": {"Fe": [1.09, -1.09]}, "with_spin_orbit": {"sizes_of_spin_moments_μB": {"Fe": 1.08}}, "without_it_on_the_same_k_points": {"sizes_of_spin_moments_μB": {"Fe": 1.09}}, "list_of_orders": [{"order": "the ground state's order (spins opposed in none of the Fe–Fe pairs at 3.52 Å, all at 3.71 Å and none at 5.67 Å)", "energy_meV_per_magnetic_atom": -49}, {"order": "spins opposed in none of the Fe–Fe pairs at 3.52 Å, all at 3.71 Å and all at 5.67 Å", "energy_meV_per_magnetic_atom": -40}, {"order": "parallel spins", "energy_meV_per_magnetic_atom": 0}, {"order": "spins opposed in none of the Fe–Fe pairs at 3.52 Å, none at 3.71 Å and all at 5.67 Å", "energy_meV_per_magnetic_atom": 2.1}, {"order": "spins opposed in all of the Fe–Fe pairs at 3.52 Å, none at 3.71 Å and half at 5.67 Å (0.7 μB on Fe)", "energy_meV_per_magnetic_atom": 38}]}, "ground_state": {"method": "r²SCAN", "program": "dft", "energy_above_hull_meV_per_atom": 395}, "notes_on_the_results": {"notes": ["By their coarse meshes of k-points, the list's energies can be several meV off.", "The crystal's relaxation began in space group I-4m2 with 5 atoms in the primitive cell, and didn't keep that symmetry.", "Spins are parallel out to 3.52 Å, and opposed in all of the Fe–Fe pairs at 3.71 Å and in all at 5.12 Å. The spins form alternating (001) layers, 3.5 Å apart. In the usual tetragonal axes of the undistorted crystal, they are (101) layers.", "This is the lowest state found from 24 collinear starts. The list's distances and energies, per Fe, are from rougher runs with fewer k-points, on one structure close to the final one. With the two compared states relaxed and with the full k-points, this state lies 63 meV per Fe below parallel spins. The list leaves out the state without moments, which lies at +47."]}}